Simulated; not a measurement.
{"formula": "V13Pd3", "space_group": "Amm2", "property": "magnetic ground state among collinear orders", "method": {"name": "r²SCAN", "program": "dft", "known_error": "On metals of V to Ni other than oxides and halides in our tests, it told rightly whether a magnet has a net moment or is an antiferromagnet in 82 of 96, made strong magnets' net moments 14% too large on average, and gave moments to 13 of 22 that have no magnetic order. Its competing phases and elements may have used any of our builds. Put on one zero, their energies agreed within 0.13 meV per atom in nine of ten, but about one magnetic run in fifty ended in another state."}, "notes": ["The moments are spins alone, and a site's is that within a sphere whose radius is about 0.4 of its atom's shortest bond.", "A label such as V6 counts that element's sites, in the structure's order.", "Plain r²SCAN's moments in the antiferromagnetic metals that we tested were about right where the measured ones are large, but 1 to 2 μB too high where those are about 2 μB or less. Plain r²SCAN also gives moments, small or large, to many metals that have no magnetic order."], "caution": "Some of these results are doubtful; see the notes after them.", "values": {"magnetic_order": "antiferromagnetic", "kind_of_order_is_decided_in_this_method": true, "net_moment_μB_per_formula_unit": 0.0, "site_moments_μB": {"V6": [0.99, -0.99], "V7": [0.69, -0.69]}, "list_of_orders": [{"order": "the ground state's order (spins opposed in all of the V6–V7 pairs at 2.57 Å)", "energy_meV_per_magnetic_atom": -9.4}, {"order": "spins opposed in all of the V5–V7 pairs at 2.55 Å, none of the V6–V7 pairs at 2.57 Å and all of the V2–V5 pairs at 2.87 Å", "energy_meV_per_magnetic_atom": -7.7}, {"order": "spins opposed in all of the V2–V5 pairs at 2.87 Å (0.2 to 0.5 μB on only 3/5 of the V)", "energy_meV_per_magnetic_atom": 0}]}, "structure": {"cell": {"a": 6.038, "b": 8.554, "c": 8.407}, "sites": [["V", "2a", 0, 0, 0], ["V", "2a", 0, 0, 0.4822], ["V", "2b", 0.5, 0, 0.0065], ["V", "4c", 0.245, 0, 0.2384], ["V", "4d", 0, 0.237, 0.242], ["V", "4e", 0.5, 0.2506, 0.2411], ["V", "8f", 0.243, 0.2467, 0.9957], ["Pd", "2b", 0.5, 0, 0.4818], ["Pd", "4c", 0.2425, 0, 0.7504]], "relaxed_in": "r²SCAN", "starting_structure": "a guess, made by putting other elements into another crystal's structure, and relaxing or resizing it with learned potentials"}, "ground_state": {"method": "r²SCAN", "program": "dft", "energy_above_hull_meV_per_atom": 8}, "notes_on_the_results": {"notes": ["By their coarse meshes of k-points, the list's energies can be several meV off.", "Spins are opposed in all of the V6–V7 pairs at 2.58 Å and in all at 2.64 Å. DFT often gives a metal weak moments that the real one lacks, so this one's may not be real.", "This is the lowest state found from 16 collinear starts. The list's distances and energies, per magnetic atom, are from rougher runs with fewer k-points, on the structure relaxed from parallel spins. With the two compared states relaxed and with the full k-points, this state lies 11.3 meV per magnetic atom below the state that parallel spins led to. Some spins of a parallel start turned over by themselves, so there is no relaxed parallel state to compare with. The list leaves out the state without moments, which lies at +0.2. The atoms that count as magnetic here are 46% of the V."]}}